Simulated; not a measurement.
{"film": "amorphous In–Ga oxide (In:Ga = 1:5)", "defect": "one H in an oxygen vacancy", "series": "Single H atoms in oxygen vacancies in amorphous In–Ga oxide (In:Ga = 1:5), from site to site", "method": "Plane-wave PAW DFT in our DFT code, at the one k-point (¼, ¼, ¼) and at the film's own fixed lattice. r²SCAN found the structures, with the middle of a smooth cutoff at 330 eV in the searches and then at 540 eV. HSE06, DD-PBE0 and HISS are single points at those structures, at 510 eV. DD-PBE0 has 1/ε∞ = 0.298 of exact exchange, by the film's calculated ε∞, and HISS is a double range-separated hybrid. An even number of electrons was relaxed without spin, and then tested for a lower magnetic state in r²SCAN, but in the hybrids only at saddles with a narrow gap. \"HSE06, relaxed\" is no single point, but has each structure converged again in HSE06. At each charge DFT relaxed starting structures about the site, and for a full shell that stayed there a learned potential proposed more. The lowest form at the site was taken, which needn't be the lowest in the cell. Where hops were searched, it then settled, step by step, into any lower minimum that it reaches with its electrons kept, either over less than 0.2 eV or, if that minimum is no hop away, by a way no higher than its lowest hop. Values are for the settled form unless they say otherwise. Only forms with the H on metal were searched, and a hydroxyl beside trapped electrons may lie lower. Further electrons count as the defect's if a metal within 4.2 Å of the H has a good share of them, so their trap may be a new bond beside it. Some starts at −1 moved metals or an O by 1 to 3 Å to make room for one, and how fast such a form arises is unknown. The learned potential followed up only the first round of those starts, and only where that gave a new or lower form. A hop moves an O or H by over 1.5 Å to another site, or changes what an H is bonded to. It keeps any trapped electrons at every minimum and saddle on its way, and in r²SCAN has a barrier back of at least 0.15 eV. Its barrier is r²SCAN's highest saddle over the start, with no zero-point energy or correction for images. Where it has several, those within 0.1 eV of that one were tested too, and some lower ones, as where its prefactor is large. Its rate adds the waiting time over any of them that lengthens the wait by a quarter or more in some method. An untested one may still be the slowest. A rate is along that one way, and counts no time in any minimum but the start. A hop's end may fall further. A single hop may be undone, so these aren't the activation energies of diffusion. Climbing-image nudged elastic bands (NEBs) ran towards the likeliest neighbouring minima. A saddle was sought at each hump, and any that converged was relaxed down both sides, until saddles, or NEBs with no hump, joined the two ends, or a few rounds had run. The lowest hops found are given, with each sort of end in turn. Rates are from harmonic transition-state theory with quantum modes and no thermal expansion, times Skodje and Truhlar's tunnelling factor for a parabolic barrier. A prefactor is one saddle's rate divided by exp(−barrier/kT), so it includes the zero-point energy, which the barrier leaves out. Every method's rate has r²SCAN's prefactor, in which any other mode within 15 cm⁻¹ of zero counts as 15. The modes are the whole cell's, at the lower cutoff. Structures and charges are r²SCAN's. In, Ga and Zn count as bonded to O within 2.65, 2.35 and 2.5 Å, and to H within 2.45, 2.2 and 2.25. A bond to O is broken or made if it passes that by 0.15 Å on both sides. Coordinates are in Å from the O, the vacant site, the H or the middle of two H.", "film's_making": "The film is modelled by 8 cubic, periodic and stoichiometric cells of 180 atoms, with no surface and no hydrogen of their own. A learned potential cooled each from a melt, at 10 K/ps from 1,900 to 700 K, at no pressure. r²SCAN relaxed the cells to zero pressure, though a cube keeps a shear stress of about 1 GPa, and aged them: it put a vacancy (neutral, and +2) or a proton at each O, or a hydride beside each metal atom, relaxed, undid that and relaxed again, and kept any form that was over 0.04 eV lower with no O–O or metal–metal bond. A wider search can still find lower ones. A sputtered or ALD film isn't made so, and its structure may differ.", "known_errors": "At 34 sites r²SCAN's search was repeated with twice the effort and another seed. Of their 50 lowest barriers, 37 stayed within 0.05 eV. The rest moved by a median of 24%, and three several-fold, mostly as the defect began in another form. At the full cutoff and with opposite finite differences, 12 hops' r²SCAN prefactors moved by 0.08 of a decade (root mean square; 20%), but the harmonic approximation itself wasn't tested. Converged again in cells eight times as large, in r²SCAN at the lower cutoff, 61 barriers moved by 0.10 eV (root mean square; 12% of their mean), and most where the defect rearranges the film widely. Nine more had saddles whose filled level lay over r²SCAN's conduction edge or within 0.3 eV of it, and at least four of those ionised. Even with their electrons kept at the defect, the nine fell by 25% on average (17% in HSE06 at those structures), and two by over 75%. At the same structures, 31 r²SCAN barriers differed in VASP by 0.05 eV (root mean square; 6%). Against the RPA at the same structures, 36 barriers of defects with H were on average 12% lower in r²SCAN, and 7 to 8% in HSE06 and DD-PBE0, while HISS's scattered by 12%. For 24 of bare vacancies, the root mean square difference was 5% in HSE06 and DD-PBE0, 10% in r²SCAN and 14% in HISS.", "lab_check": "We found no measured barrier or rate that is known to be this defect's, so these values are unchecked. Models of films' anneals and transistors' drift that were built on like calculations have missed their tests against measurements.", "cell": {"atoms": "In12 Ga60 O108", "side_Å": 13.13, "film's_density_g/cm³": 5.5}, "site": "cell 6, site 127 (InGa2), an O that was chosen at random, apart from its cell's others", "charges": [{"charge": "+1", "start": {"vacant_O_site_in_the_perfect_film": {"its_metals_(and_how_many_O_each_has)": "Ga at 1.83 Å (4 O), Ga at 1.90 Å (5 O), In at 2.12 Å (6 O)", "Bader_charge_e": -1.33, "electron's_potential_energy_over_the_mean_at_O_eV": 0.1}, "hydrogen_is": "H on metal", "hydrogen": [{"nearest_O_Å": 2.761, "its_metals": "Ga at 1.62 Å (3 O), In at 2.07 Å (5 O)", "Bader_charge_e": -0.44}]}, "search": "62 relaxations at neighbouring places, 40 NEBs and 43 saddles", "hops": [{"hop": "from H on metal to a hydroxyl", "saddles_on_the_way": 1, "H_moves_Å": [3.35], "film's_change": {"furthest_move": "In by 0.37 Å"}, "saddle": {"its_unstable_mode_moves_most": "H", "hydrogen": [{"nearest_O_Å": 1.542, "its_metals": "Ga at 1.90 Å (3 O), In at 2.12 Å (5 O)", "Bader_charge_e": -0.05}], "atoms_within_3.5_Å_of_the_moving_H_xyz": "H 0.00 0.00 0.00; O -1.52 0.23 0.12; Ga 1.36 0.00 -1.33; In 1.17 1.10 1.38; O 0.11 -0.30 -2.68; O 1.36 1.82 -1.67; O 0.03 -0.22 2.85; O -0.59 2.61 1.10; Ga -2.41 1.03 -1.28; Ga -2.75 -0.56 1.23; O 0.49 -2.88 1.12; O -1.34 2.41 -1.85; Ga 0.19 -2.01 2.73", "imaginary_wavenumber_cm⁻¹": 1201}, "end": {"hydrogen_is": "a hydroxyl", "hydrogen": [{"nearest_O_Å": 1.044, "next_O_Å": 1.41, "between_those_O_Å": 2.43, "nearest_O's_metals": "Ga at 1.85 Å (4 O), Ga at 1.86 Å (4 O)", "Bader_charge_e": 0.65}], "trapped_electrons": {"of_the_highest_filled_level": "Ga with 3 O has 19% (and gains 0.66 e), In with 4 O has 16% (and gains 0.60 e)", "closest_of_those_metals": "Ga–In at 2.66 Å, against 3.04 in the perfect film"}}, "end_over_the_start_eV": {"r²SCAN": -1.01, "HSE06": -1.17, "DD-PBE0": -1.17, "HISS": -1.13, "HSE06, relaxed": -1.17}, "barrier_eV": {"r²SCAN": 0.94, "HSE06": 0.97, "DD-PBE0": 1.02, "HISS": 1.15, "HSE06, relaxed": 0.98}, "barrier's_range_across_methods": {"eV": 0.2, "percent_of_their_mean": 20}, "zero-point_change_eV": -0.09, "rates": {"100 °C": {"prefactor_THz": 230.0, "log10_of_the_rate_per_second": {"r²SCAN": 1.6, "HSE06": 1.3, "DD-PBE0": 0.5, "HISS": -1.1, "HSE06, relaxed": 1.1}, "range_in_decades": 2.7, "H's_rate_over_D's": 3.8}, "250 °C": {"prefactor_THz": 77.0, "log10_of_the_rate_per_second": {"r²SCAN": 4.8, "HSE06": 4.5, "DD-PBE0": 4.0, "HISS": 2.8, "HSE06, relaxed": 4.5}, "range_in_decades": 2.0, "H's_rate_over_D's": 2.2}, "400 °C": {"prefactor_THz": 50.0, "log10_of_the_rate_per_second": {"r²SCAN": 6.6, "HSE06": 6.4, "DD-PBE0": 6.0, "HISS": 5.1, "HSE06, relaxed": 6.4}, "range_in_decades": 1.5, "H's_rate_over_D's": 1.8}}}, {"hop": "from H on metal to a hydroxyl", "saddles_on_the_way": 1, "H_moves_Å": [2.19], "film's_change": {"furthest_move": "O by 0.62 Å", "move_over_0.5_Å": "1 O", "bonds_broken": "1 Ga–O"}, "saddle": {"its_unstable_mode_moves_most": "H", "hydrogen": [{"nearest_O_Å": 1.404, "next_O_Å": 2.89, "between_those_O_Å": 2.88, "nearest_O's_metals": "Ga at 1.81 Å (4 O), Ga at 1.83 Å (4 O)", "its_metals": "Ga at 1.81 Å (3 O), In at 2.23 Å (5 O)", "Bader_charge_e": -0.01}], "atoms_within_3.5_Å_of_the_moving_H_xyz": "H 0.00 0.00 0.00; O -0.33 -1.24 0.57; Ga 0.47 0.82 -1.55; In 0.16 1.93 1.11; Ga 1.05 -2.28 0.02; Ga -0.70 -1.11 2.36; O -0.94 0.65 2.65; O -2.68 1.27 -0.03; O 1.87 0.85 2.16; O -0.82 0.52 -2.88; O 2.65 -1.58 0.49; O 2.08 0.21 -2.33; O 1.06 -2.40 -1.80; Ga 3.06 0.18 0.98; O 0.35 2.64 -1.86", "imaginary_wavenumber_cm⁻¹": 1090}, "end": {"hydrogen_is": "a hydroxyl", "hydrogen": [{"nearest_O_Å": 0.972, "next_O_Å": 2.37, "between_those_O_Å": 2.95, "nearest_O's_metals": "Ga at 1.86 Å (4 O), Ga at 1.90 Å (4 O)", "Bader_charge_e": 0.65}], "trapped_electrons": {"of_the_highest_filled_level": "Ga with 3 O has 22% (and gains 0.68 e), In with 5 O has 17% (and gains 0.54 e)", "closest_of_those_metals": "Ga–In at 2.64 Å, against 3.04 in the perfect film"}}, "end_over_the_start_eV": {"r²SCAN": 0.34, "HSE06": 0.3, "DD-PBE0": 0.35, "HISS": 0.47, "HSE06, relaxed": 0.31}, "barrier_eV": {"r²SCAN": 1.04, "HSE06": 1.09, "DD-PBE0": 1.16, "HISS": 1.29, "HSE06, relaxed": 1.1}, "barrier's_range_across_methods": {"eV": 0.25, "percent_of_their_mean": 22}, "zero-point_change_eV": -0.09, "rates": {"100 °C": {"prefactor_THz": 430.0, "log10_of_the_rate_per_second": {"r²SCAN": 0.5, "HSE06": -0.1, "DD-PBE0": -1.0, "HISS": -2.8, "HSE06, relaxed": -0.2}, "range_in_decades": 3.3, "H's_rate_over_D's": 3.1}, "250 °C": {"prefactor_THz": 170.0, "log10_of_the_rate_per_second": {"r²SCAN": 4.2, "HSE06": 3.7, "DD-PBE0": 3.1, "HISS": 1.8, "HSE06, relaxed": 3.6}, "range_in_decades": 2.4, "H's_rate_over_D's": 2.1}, "400 °C": {"prefactor_THz": 110.0, "log10_of_the_rate_per_second": {"r²SCAN": 6.2, "HSE06": 5.9, "DD-PBE0": 5.4, "HISS": 4.4, "HSE06, relaxed": 5.8}, "range_in_decades": 1.9, "H's_rate_over_D's": 1.8}}}, {"hop": "H moves among the metals", "saddles_on_the_way": 2, "H_moves_Å": [4.68], "film's_change": {"furthest_move": "O by 1.24 Å", "move_over_0.5_Å": "10 O, 3 Ga and 2 In", "bonds_broken": "4 In–O and 3 Ga–O", "bonds_made": "5 In–O and 3 Ga–O"}, "saddle": {"its_unstable_mode_moves_most": "H", "hydrogen": [{"nearest_O_Å": 2.237, "its_metals": "Ga at 1.85 Å (4 O), Ga at 1.90 Å (4 O)", "Bader_charge_e": -0.46}], "atoms_within_3.5_Å_of_the_moving_H_xyz": "H 0.00 0.00 0.00; Ga -1.84 0.07 -0.16; Ga 0.60 1.63 0.78; O -1.27 1.81 0.33; O 2.29 0.78 0.77; O 1.27 -1.83 1.33; O -2.05 -1.53 0.73; O 2.53 -0.51 -1.41; Ga 2.77 -1.14 0.36; O -2.30 0.20 -2.01; O 1.22 2.78 -0.67; Ga 2.53 1.41 -1.16", "imaginary_wavenumber_cm⁻¹": 229}, "end": {"hydrogen_is": "H on metal", "hydrogen": [{"nearest_O_Å": 2.515, "its_metals": "Ga at 1.54 Å (3 O)", "Bader_charge_e": -0.37}]}, "end_over_the_start_eV": {"r²SCAN": 1.44, "HSE06": 1.45, "DD-PBE0": 1.5, "HISS": 1.57, "HSE06, relaxed": 1.45}, "barrier_eV": {"r²SCAN": 2.44, "HSE06": 2.48, "DD-PBE0": 2.55, "HISS": 2.75, "HSE06, relaxed": 2.48}, "barrier's_range_across_methods": {"eV": 0.31, "percent_of_their_mean": 12}, "zero-point_change_eV": -0.08, "rates": {"100 °C": {"prefactor_THz": 110.0, "log10_of_the_rate_per_second": {"r²SCAN": -18.9, "HSE06": -19.4, "DD-PBE0": -20.4, "HISS": -23.2, "HSE06, relaxed": -19.4}, "range_in_decades": 4.2, "H's_rate_over_D's": 1.4}, "250 °C": {"prefactor_THz": 71.0, "log10_of_the_rate_per_second": {"r²SCAN": -9.7, "HSE06": -10.0, "DD-PBE0": -10.7, "HISS": -12.7, "HSE06, relaxed": -10.0}, "range_in_decades": 3.0, "H's_rate_over_D's": 1.3}, "400 °C": {"prefactor_THz": 58.0, "log10_of_the_rate_per_second": {"r²SCAN": -4.5, "HSE06": -4.8, "DD-PBE0": -5.3, "HISS": -6.9, "HSE06, relaxed": -4.8}, "range_in_decades": 2.3, "H's_rate_over_D's": 1.2}}}]}], "note_on_the_runs": "A run of rough relaxations has up to four, with the time of all and the steps of the longest.", "run_times": ["rough r²SCAN relaxations of a search, in our DFT code, 27 runs (180 atoms): 699 to 4,367 s each on 4 vCPUs (AMD EPYC, Intel Xeon).", "rough r²SCAN bands, with their saddles and descents, in our DFT code, 17 runs (180 atoms): 696 to 10,101 s each on 4 vCPUs (AMD EPYC, Intel Xeon).", "rough r²SCAN bands, with their saddles and descents, in our DFT code, 13 runs (180 atoms): 132 to 3,286 s each on 8 vCPUs (AMD EPYC, AMD EPYC 9755, Intel Xeon).", "rough r²SCAN bands, with their saddles and descents, in our DFT code, 10 runs (180 atoms): 12 to 57 s each on one H100.", "r²SCAN saddle search and single point, in our DFT code, 3 runs (180 atoms): 15 s each on one H100.", "single points in HSE06, DD-PBE0, HISS, with the search for lower states, in our DFT code, 6 runs (180 atoms): 39 to 53 s each on one H100.", "HSE06 saddle search and single point, in our DFT code, 3 runs (180 atoms): 35 to 52 s each on one H100.", "r²SCAN relaxation and single point, in our DFT code, 3 runs (180 atoms): 12 to 14 s each on one H100.", "HSE06 relaxation and single point, in our DFT code, 3 runs (180 atoms): 22 to 27 s each on one H100.", "the whole cell's rough r²SCAN force constants, by finite differences, in our DFT code, 4 runs (180 atoms): 194 to 274 s each on one H100."]}